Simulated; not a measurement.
{"material": "C2/m TaSb₂(001) on P2₁/c As₂S₃(010)", "family": "metals on semiconductors and insulators", "design": {"substrate": "As2S3", "film": "TaSb2", "fit": 1}, "method": "One abrupt interface between two stoichiometric slabs in vacuum, at 0 K, with the film strained to the substrate. Indices are on the axes of each space group's standard setting. Each crystal was relaxed beforehand in r²SCAN+rVV10 in VASP. The learned potential PET-MAD ranked its faces and endings, and with D3 chose the arrangement, and but for magnetic metals and some other magnets set the film's thinning and inner displacements and each slab's far face, which DFT holds as they are. r²SCAN+rVV10 in our DFT code (PAW, 480 eV, dipole correction) relaxed up to 6 Å on each side of the interface, and the same atoms of each slab alone, for up to three pairs of endings. The values are those of the pair with the highest work of separation less the cost of its two cuts, which is the potential's less what the bare slabs gain in DFT. Band edges are those of the unstrained bulk crystals in HSE06, plus any spin–orbit shift from r²SCAN in VASP, lined up by the atoms' potentials in each slab's middle, and followed to the interface along any field there.", "check_against_measurements": {"summary": "The barriers were compared with published measurements on 249 pairs, whatever face was measured and with a pair's two barriers related by its measured gap, and were 0.45 eV off for electrons and 0.53 for holes (root mean square), with the largest misses on wide gaps. Their differences between two substrates under one metal beat predicting none, though for electrons only narrowly without the gaps of over 5 eV, but those between two metals on one substrate didn't: they were 0.44 eV off against 0.38, though 70% of those measured at 0.2 eV or more had the right sign. The works were compared with those of 62 pairs, mostly from liquid drops on ceramics or glass and then raised by 28% (the median by which the solid metals' calculated surface energies exceed their liquids' measured surface tensions), and were 0.76 J/m² too high on average, most of all on nitrides, SiC and diamond, and their differences were worse than predicting none (1.04 against 0.54 J/m²). The dipole is unchecked. Where two metals' barriers were calculated to differ by 0.65 eV or more, the measured difference was typically a third of that, so a ranking of metals is the calculation's, and may not hold in real contacts. The 25 electron barriers that were calculated at 0.6 eV or less, with 1.5 eV or more for holes, were 0.5 eV too low on average. About a fifth of the library was added after this comparison: most of its magnets, ordered alloys and semimetals, every crystal of over 24 atoms, and those with Pr, Nd or a noble gas. Eleven electron barriers with those metals, seven of them Cr's, were then 0.77 eV off, or 0.43 without Cr on BN, which was 2.2 eV too low. Three more were stopped unfinished.", "properties": {"electron barrier": {"bar": "missed, with an error in a change of substrate of 0.63 eV, against a bar of 0.40 and 1.31 for predicting no change", "least_change_taken_as_resolved": "0.65 eV"}, "hole barrier": {"bar": "missed, with an error in a change of substrate of 0.80 eV, against a bar of 0.40 and 1.71 for predicting no change", "least_change_taken_as_resolved": "0.8 eV"}}, "failed": {"a barrier's change between two metals on one substrate": "an error of 0.44 eV, against a bar of 0.40 and 0.38 for predicting no change", "work of separation": "an error in a change of 1.04 J/m², against a bar of 0.45 and 0.54 for predicting no change"}}, "known_limit": "Against measurements of liquid metals on crystals with a gap, this method's works of separation did worse than predicting no change. They are those of ideal, clean faces, and can be many times the measured ones, above all on diamond, SiC and nitrides.", "warnings": ["Nothing tests how far the two crystals would react in time, or whether this interface could be grown. Other faces, endings or oxygen contents can give very different values."], "caution": "Some of these results are doubtful; see the notes after them.", "substrate": {"formula": "As2S3", "space_group": "P2_1/c", "lattice_lengths_A": [4.258, 9.609, 12.206], "face": "(010)", "cells_in_the_ending": 1, "outer_planes_before_relaxing": "S₂, As₂S at 0.9 Å, As₂S at 2.0 Å, S₂ at 2.7 Å", "on_the_relaxed_bare_face": "each element's outermost atom lies at a depth of 0.0 Å for S and 0.7 Å for As", "hse06_gap_eV": 2.7, "r2scan_rvv10_gap_without_spin_orbit_coupling_eV": 2.06, "spin_orbit_coupling_included": true, "bare_ionisation_energy_eV": 6.29, "bare_electron_affinity_eV": 3.59}, "film": {"formula": "TaSb2", "space_group": "C2/m", "lattice_lengths_A": [10.245, 3.672, 8.328], "face": "(001)", "cells_in_the_ending": 1, "outer_planes_before_relaxing": "Ta, Sb at 0.6 Å, Sb at 2.2 Å, Ta at 2.7 Å", "on_the_relaxed_bare_face": "each element's outermost atom lies at a depth of 0.0 Å for Sb and 0.1 Å for Ta", "note": "The lattice lengths are the unstrained crystal's, and the bare levels the strained film's.", "bare_work_function_eV": 3.8}, "fit": "8 cells of TaSb₂(001) on 3 of As₂S₃(010), with [120] along [001], in 146.5 Å² and 216 atoms; the film is strained by +1.4% and −3.9% in the plane and +1.0% along its normal", "values": {"electron_barrier_eV": 1.33, "hole_barrier_eV": 1.38, "work_of_separation_J_per_m2": 2.29, "shortest_distance_across_A": 2.32, "interface_dipole_eV": -1.11}, "standard_errors": {}, "definitions": {"electron_barrier_eV": "The substrate's conduction edge less the Fermi level.", "hole_barrier_eV": "The Fermi level less the substrate's valence edge.", "work_of_separation_J_per_m2": "The energy to part the interface into two relaxed slabs, with the film still strained.", "shortest_distance_across_A": "The shortest distance between an atom of the substrate and one of the film.", "interface_dipole_eV": "How far joining raises the film's levels against the substrate's, from where a common vacuum level puts them."}, "search": ["the learned potential PET-MAD, with D3's dispersion, relaxed 48 placings of 3 pairs of endings, and has a work of separation of 2.46 J/m² for this one", "As₂S₃ ends, before relaxing and in one cell of its face, in S₂, As₂S at 0.9 Å, As₂S at 2.0 Å, S₂ at 2.7 Å", "TaSb₂ ends, before relaxing and in one cell of its face, in Ta, Sb at 0.6 Å, Sb at 2.2 Å, Ta at 2.7 Å"], "other_endings": [], "bonding": "shortest distance across 2.32 Å (Ta–S, the film's atom first); contacts within 1.17 times their covalent radii and 0.7 Å of both atoms' shortest: Ta–S 10.9 per nm² at 2.32–2.67 Å, Ta–As 4.8 per nm² at 2.60–2.79 Å", "structure": {"cell_A": [[4.169, 11.472, 0.0], [-12.773, 0.0, 0.0], [0.0, 0.0, 46.08]], "symbols": "S S As As S S As As S S S S As As S S As As S S S S As As S S As As S S S S As As S S As As S S S S As As S S As As S S S S As As S S As As S S S S As As S S As As S S S S As As S S As As S S S S As As S S As As S S S S As As S S As As S S S S As As S S As As S S S S As As S S As As S S Sb Sb Ta Sb Sb Ta Sb Sb Ta Sb Sb Ta Sb Sb Ta Sb Sb Ta Sb Sb Ta Sb Sb Ta Sb Sb Ta Sb Sb Ta Sb Sb Ta Sb Sb Ta Sb Sb Ta Sb Sb Ta Sb Sb Ta Sb Sb Ta Sb Sb Ta Sb Sb Ta Sb Sb Ta Sb Sb Ta Sb Sb Ta Sb Sb Ta Sb Sb Ta Sb Sb Ta Sb Sb Ta Sb Sb Ta Sb Sb Ta Sb Sb Ta Sb Sb Ta Sb Sb Ta Sb Sb Ta Sb Sb Ta", "substrate_atoms": 120, "positions_from_the_learned_potential_A": [[-8.41, 9.72, 7.06], [-8.36, 4.65, 7.15], [-6.92, 11.31, 7.73], [-6.85, 3.08, 7.83], [-6.05, 7.18, 8.06], [-8.14, 1.44, 8.78], [-4.77, 8.82, 9.04], [-4.75, 5.61, 9.09], [-6.29, 10.38, 9.68], [-6.23, 4.01, 9.81], [-6.49, 7.48, 11.86], [-6.44, 1.14, 12.04], [-7.96, 5.89, 12.59], [-7.95, 2.69, 12.72], [-4.59, 10.07, 12.86], [-6.67, 4.33, 13.7], [-5.86, 8.43, 13.84], [-5.79, 0.15, 13.96], [-4.35, 6.88, 14.52], [-4.32, 1.75, 14.7], [-8.54, 9.72, 16.67], [-8.51, 4.6, 16.85], [-7.07, 11.32, 17.4], [-7.0, 3.04, 17.52], [-6.19, 7.14, 17.67], [-8.27, 1.4, 18.5], [-4.92, 8.78, 18.65], [-4.9, 5.58, 18.77], [-6.43, 10.33, 19.32], [-6.37, 3.99, 19.5], [-6.68, 7.35, 21.37], [-6.82, 1.5, 22.86], [-8.12, 6.04, 22.59], [-8.01, 2.98, 24.11], [-4.45, 9.84, 21.93], [-6.04, 4.15, 24.71], [-5.94, 8.54, 23.11], [-1.81, 11.47, 24.25], [-4.7, 6.97, 24.31], [-3.91, 1.27, 24.82], [-4.15, 9.72, 7.06], [-4.1, 4.65, 7.15], [-2.66, 11.31, 7.73], [-2.59, 3.08, 7.83], [-1.79, 7.18, 8.06], [-3.88, 1.44, 8.78], [-0.51, 8.82, 9.04], [-0.49, 5.61, 9.09], [-2.03, 10.38, 9.68], [-1.97, 4.01, 9.81], [-2.23, 7.48, 11.86], [-2.18, 1.14, 12.04], [-3.71, 5.89, 12.59], [-3.69, 2.69, 12.72], [-0.33, 10.07, 12.86], [-2.42, 4.33, 13.7], [-1.6, 8.43, 13.84], [-1.53, 0.15, 13.96], [-0.09, 6.88, 14.52], [-0.06, 1.75, 14.7], [-4.29, 9.72, 16.67], [-4.25, 4.6, 16.85], [-2.81, 11.32, 17.4], [-2.74, 3.04, 17.52], [-1.93, 7.14, 17.67], [-4.01, 1.4, 18.5], [-0.66, 8.78, 18.65], [-0.64, 5.58, 18.77], [-2.17, 10.33, 19.32], [-2.11, 3.99, 19.5], [-2.39, 6.77, 21.78], [-1.89, 0.97, 22.08], [-3.92, 5.55, 22.46], [-3.6, 2.2, 22.68], [-1.03, 9.86, 23.04], [-2.82, 3.95, 24.01], [-2.46, 8.64, 24.47], [-0.65, 0.72, 23.99], [-0.61, 5.82, 24.84], [-11.29, 2.82, 24.81], [0.11, 9.72, 7.06], [0.16, 4.65, 7.15], [1.6, 11.31, 7.73], [-11.11, 3.08, 7.83], [2.47, 7.18, 8.06], [0.38, 1.44, 8.78], [-9.02, 8.82, 9.04], [-9.0, 5.61, 9.09], [2.23, 10.38, 9.68], [-10.49, 4.01, 9.81], [2.02, 7.48, 11.86], [-10.69, 1.14, 12.04], [0.55, 5.89, 12.59], [0.57, 2.69, 12.72], [-8.85, 10.07, 12.86], [-10.93, 4.33, 13.7], [2.65, 8.43, 13.84], [-10.05, 0.15, 13.96], [-8.61, 6.88, 14.52], [-8.58, 1.75, 14.7], [-0.03, 9.72, 16.67], [0.0, 4.6, 16.85], [1.45, 11.32, 17.4], [-11.26, 3.04, 17.52], [2.33, 7.14, 17.67], [0.24, 1.4, 18.5], [-9.17, 8.78, 18.65], [-9.15, 5.58, 18.77], [2.09, 10.33, 19.32], [-10.63, 3.99, 19.5], [-9.91, 6.79, 21.46], [-9.71, 1.95, 21.81], [1.19, 5.62, 22.52], [-11.63, 2.95, 22.5], [-8.71, 9.97, 23.76], [-10.39, 5.77, 24.36], [2.05, 9.61, 24.75], [-5.96, 11.37, 22.69], [-7.87, 7.21, 24.81], [-5.05, 11.44, 24.85], [-8.52, 11.18, 39.02], [-5.69, 11.06, 38.35], [-11.72, 0.42, 36.33], [-9.3, 2.03, 35.8], [-5.9, 10.84, 34.15], [3.97, 11.04, 33.58], [-9.47, 1.91, 31.57], [-11.75, 0.42, 31.08], [-7.25, 9.92, 29.05], [-9.0, 0.08, 28.49], [-11.97, 0.27, 26.9], [-9.45, 1.92, 26.21], [-7.38, 1.15, 39.02], [-4.54, 1.02, 38.35], [-6.41, 1.86, 36.33], [-3.99, 3.47, 35.8], [-4.76, 0.8, 34.15], [-7.66, 1.0, 33.58], [-4.15, 3.34, 31.57], [-6.44, 1.85, 31.08], [-1.94, 11.34, 29.09], [-3.69, 1.5, 28.49], [-6.58, 1.73, 26.98], [-4.2, 3.3, 26.19], [1.09, 6.88, 39.02], [-8.85, 6.75, 38.35], [2.06, 7.59, 36.33], [-8.29, 9.2, 35.8], [-9.06, 6.53, 34.15], [0.81, 6.73, 33.58], [-8.46, 9.08, 31.57], [2.03, 7.59, 31.08], [-10.39, 5.61, 29.08], [-7.95, 7.24, 28.47], [1.87, 7.48, 26.98], [-8.61, 9.08, 26.22], [-6.37, 8.32, 39.02], [-3.53, 8.19, 38.35], [-5.4, 9.03, 36.33], [-2.98, 10.64, 35.8], [-3.75, 7.97, 34.15], [-6.66, 8.17, 33.58], [-3.15, 10.51, 31.57], [-5.43, 9.02, 31.08], [-5.1, 7.05, 29.05], [-2.72, 8.67, 28.48], [-5.58, 8.9, 26.88], [-3.18, 10.53, 26.23], [-1.06, 9.75, 39.02], [1.78, 9.62, 38.35], [-0.09, 10.46, 36.33], [-1.84, 0.6, 35.8], [1.56, 9.4, 34.15], [-1.34, 9.6, 33.58], [-2.0, 0.47, 31.57], [-0.12, 10.46, 31.08], [0.2, 8.48, 29.11], [2.62, 10.11, 28.53], [-0.3, 10.27, 26.93], [-2.13, 0.39, 26.25], [-9.53, 4.01, 39.02], [-6.69, 3.89, 38.35], [-8.56, 4.72, 36.33], [-6.14, 6.34, 35.8], [-6.91, 3.67, 34.15], [-9.82, 3.87, 33.58], [-6.31, 6.21, 31.57], [-8.59, 4.72, 31.08], [-8.25, 2.76, 29.08], [-5.8, 4.36, 28.51], [-8.7, 4.6, 26.94], [-6.22, 6.12, 26.2], [-4.22, 5.45, 39.02], [-1.38, 5.32, 38.35], [-3.25, 6.16, 36.33], [-0.83, 7.77, 35.8], [-1.6, 5.1, 34.15], [-4.5, 5.3, 33.58], [-0.99, 7.64, 31.57], [-3.28, 6.16, 31.08], [-2.93, 4.16, 29.08], [-0.5, 5.76, 28.57], [-3.38, 5.98, 26.95], [-0.99, 7.53, 26.37], [-2.07, 2.58, 39.02], [0.77, 2.45, 38.35], [-1.1, 3.29, 36.33], [1.32, 4.9, 35.8], [0.55, 2.23, 34.15], [-2.35, 2.43, 33.58], [1.16, 4.78, 31.57], [-1.13, 3.29, 31.08], [-0.8, 1.32, 29.07], [-11.13, 2.93, 28.48], [-1.29, 3.11, 26.9], [1.13, 4.79, 26.24]], "relaxed_positions_A": [[-8.41, 9.72, 7.06], [-8.36, 4.65, 7.15], [-6.92, 11.31, 7.73], [-6.85, 3.08, 7.83], [-6.05, 7.18, 8.06], [-8.14, 1.44, 8.78], [-4.77, 8.82, 9.04], [-4.75, 5.61, 9.09], [-6.29, 10.38, 9.68], [-6.23, 4.01, 9.81], [-6.49, 7.48, 11.86], [-6.44, 1.14, 12.04], [-7.96, 5.89, 12.59], [-7.95, 2.69, 12.72], [-4.59, 10.07, 12.86], [-6.67, 4.33, 13.7], [-5.86, 8.43, 13.84], [-5.79, 0.15, 13.96], [-4.35, 6.88, 14.52], [-4.32, 1.75, 14.7], [-8.54, 9.72, 16.67], [-8.51, 4.6, 16.85], [-7.07, 11.32, 17.4], [-7.0, 3.04, 17.52], [-6.19, 7.14, 17.67], [-8.27, 1.4, 18.5], [-4.92, 8.78, 18.65], [-4.9, 5.58, 18.77], [-6.43, 10.33, 19.32], [-6.37, 3.99, 19.5], [-6.69, 7.26, 21.47], [-6.75, 1.59, 22.89], [-8.29, 6.02, 22.73], [-8.01, 3.06, 24.1], [-4.46, 9.86, 21.97], [-6.0, 4.21, 24.75], [-6.02, 8.56, 23.14], [-1.8, 11.32, 24.05], [-4.6, 7.06, 24.34], [-3.96, 1.24, 24.86], [-4.15, 9.72, 7.06], [-4.1, 4.65, 7.15], [-2.66, 11.31, 7.73], [-2.59, 3.08, 7.83], [-1.79, 7.18, 8.06], [-3.88, 1.44, 8.78], [-0.51, 8.82, 9.04], [-0.49, 5.61, 9.09], [-2.03, 10.38, 9.68], [-1.97, 4.01, 9.81], [-2.23, 7.48, 11.86], [-2.18, 1.14, 12.04], [-3.71, 5.89, 12.59], [-3.69, 2.69, 12.72], [-0.33, 10.07, 12.86], [-2.42, 4.33, 13.7], [-1.6, 8.43, 13.84], [-1.53, 0.15, 13.96], [-0.09, 6.88, 14.52], [-0.06, 1.75, 14.7], [-4.29, 9.72, 16.67], [-4.25, 4.6, 16.85], [-2.81, 11.32, 17.4], [-2.74, 3.04, 17.52], [-1.93, 7.14, 17.67], [-4.01, 1.4, 18.5], [-0.66, 8.78, 18.65], [-0.64, 5.58, 18.77], [-2.17, 10.33, 19.32], [-2.11, 3.99, 19.5], [-2.27, 6.8, 21.8], [-1.84, 0.96, 22.14], [-3.8, 5.55, 22.38], [-3.61, 2.1, 22.69], [-0.7, 10.31, 22.61], [-2.81, 3.9, 23.99], [-2.71, 8.45, 24.61], [-0.58, 0.76, 24.04], [-0.64, 5.8, 24.84], [-11.23, 2.91, 24.79], [0.11, 9.72, 7.06], [0.16, 4.65, 7.15], [1.6, 11.31, 7.73], [-11.11, 3.08, 7.83], [2.47, 7.18, 8.06], [0.38, 1.44, 8.78], [-9.02, 8.82, 9.04], [-9.0, 5.61, 9.09], [2.23, 10.38, 9.68], [-10.49, 4.01, 9.81], [2.02, 7.48, 11.86], [-10.69, 1.14, 12.04], [0.55, 5.89, 12.59], [0.57, 2.69, 12.72], [-8.85, 10.07, 12.86], [-10.93, 4.33, 13.7], [2.65, 8.43, 13.84], [-10.05, 0.15, 13.96], [-8.61, 6.88, 14.52], [-8.58, 1.75, 14.7], [-0.03, 9.72, 16.67], [0.0, 4.6, 16.85], [1.45, 11.32, 17.4], [-11.26, 3.04, 17.52], [2.33, 7.14, 17.67], [0.24, 1.4, 18.5], [-9.17, 8.78, 18.65], [-9.15, 5.58, 18.77], [2.09, 10.33, 19.32], [-10.63, 3.99, 19.5], [-9.96, 6.82, 21.43], [-9.55, 2.03, 21.91], [1.14, 5.62, 22.41], [-11.54, 2.95, 22.46], [-8.69, 9.99, 23.8], [-10.49, 5.92, 24.3], [2.02, 9.62, 24.75], [-5.95, 11.42, 22.66], [-7.81, 7.25, 24.8], [-5.02, 11.47, 24.84], [-8.52, 11.18, 39.01], [-5.69, 11.05, 38.34], [-11.72, 0.42, 36.32], [-9.3, 2.03, 35.78], [-5.9, 10.83, 34.14], [3.97, 11.03, 33.56], [-9.47, 1.9, 31.56], [-11.75, 0.41, 31.07], [-7.25, 9.92, 29.04], [-8.97, 0.06, 28.47], [-11.94, 0.28, 26.91], [-9.45, 1.96, 26.22], [-7.38, 1.14, 39.01], [-4.54, 1.01, 38.34], [-6.41, 1.85, 36.32], [-3.99, 3.46, 35.78], [-4.76, 0.79, 34.14], [-7.66, 0.99, 33.56], [-4.15, 3.33, 31.56], [-6.44, 1.85, 31.07], [-1.94, 11.35, 29.07], [-3.66, 1.49, 28.48], [-6.58, 1.71, 26.93], [-4.18, 3.32, 26.2], [1.09, 6.88, 39.01], [-8.85, 6.75, 38.34], [2.06, 7.59, 36.32], [-8.29, 9.2, 35.78], [-9.06, 6.53, 34.14], [0.81, 6.73, 33.56], [-8.46, 9.07, 31.56], [2.03, 7.58, 31.07], [-10.39, 5.61, 29.07], [-7.93, 7.25, 28.47], [1.88, 7.49, 26.99], [-8.63, 9.12, 26.26], [-6.37, 8.31, 39.01], [-3.53, 8.18, 38.34], [-5.4, 9.02, 36.32], [-2.98, 10.63, 35.78], [-3.75, 7.96, 34.14], [-6.66, 8.16, 33.56], [-3.15, 10.5, 31.56], [-5.43, 9.02, 31.07], [-5.09, 7.05, 29.04], [-2.69, 8.69, 28.51], [-5.59, 8.92, 26.88], [-3.18, 10.48, 26.21], [-1.06, 9.74, 39.01], [1.78, 9.62, 38.34], [-0.09, 10.45, 36.32], [-1.84, 0.59, 35.78], [1.56, 9.4, 34.14], [-1.34, 9.6, 33.56], [-2.0, 0.47, 31.56], [-0.12, 10.45, 31.07], [0.2, 8.47, 29.1], [2.64, 10.11, 28.54], [-0.3, 10.25, 26.9], [-2.1, 0.36, 26.26], [-9.53, 4.01, 39.01], [-6.69, 3.88, 38.34], [-8.56, 4.72, 36.32], [-6.14, 6.33, 35.78], [-6.91, 3.66, 34.14], [-9.82, 3.86, 33.56], [-6.31, 6.2, 31.56], [-8.59, 4.72, 31.07], [-8.25, 2.75, 29.04], [-5.78, 4.34, 28.49], [-8.67, 4.64, 26.93], [-6.18, 6.14, 26.25], [-4.22, 5.44, 39.01], [-1.38, 5.31, 38.34], [-3.25, 6.15, 36.32], [-0.83, 7.76, 35.78], [-1.6, 5.09, 34.14], [-4.5, 5.29, 33.56], [-0.99, 7.64, 31.56], [-3.28, 6.15, 31.07], [-2.92, 4.15, 29.06], [-0.49, 5.77, 28.57], [-3.36, 5.99, 26.99], [-1.04, 7.51, 26.37], [-2.07, 2.57, 39.01], [0.77, 2.45, 38.34], [-1.1, 3.28, 36.32], [1.32, 4.89, 35.78], [0.55, 2.23, 34.14], [-2.35, 2.43, 33.56], [1.16, 4.77, 31.56], [-1.13, 3.28, 31.07], [-0.79, 1.33, 29.07], [-11.11, 2.95, 28.47], [-1.26, 3.11, 26.88], [1.14, 4.86, 26.23]], "largest_force_eV_per_A": 0.044}, "notes_on_the_results": {"warnings": ["TaSb₂ has few states at its Fermi level, which its faces, strain or doping can therefore move, and it's calculated without spin–orbit coupling.", "The joined cell has rearranged, moving an atom of S in As₂S₃ by 2.0 Å, and another search could end elsewhere.", "The crystals have begun to react or mix, and the values include that. These atoms have lost at least half of their shortest bonds to their own crystal, and are bonded to the other: 4 S of As₂S₃ (from As to Ta) and 2 As of As₂S₃ (from S to Ta)."]}, "run_times": ["structure search with the learned potential PET-MAD and D3 (216 atoms): 473 s on 16 vCPUs (AMD EPYC).", "r²SCAN+rVV10 potentials and edges of a bulk crystal in our DFT code (20 atoms): 8 s on 16 vCPUs (AMD EPYC).", "HSE06 band edges of a bulk crystal in our DFT code (20 atoms): 20 s on 16 vCPUs (AMD EPYC).", "r²SCAN+rVV10 relaxation of a slab in our DFT code, 3 runs (96 to 216 atoms): 125 to 1,788 s each on 16 vCPUs (Intel Xeon).", "r²SCAN+rVV10 single point of a slab in our DFT code (216 atoms): 911 s on 60 vCPUs (Intel Xeon).", "r²SCAN+rVV10 single point of a slab in our DFT code, 2 runs (96 to 120 atoms): 269 to 418 s each on 16 vCPUs (Intel Xeon)."]}